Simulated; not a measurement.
{"material": "amorphous Sr₄₅Si₃₉Al₁₆ oxide", "family": "silicate, aluminate and oxynitride glasses", "design": {"Al": 16, "Mg": 0, "Sr": 45, "La": 0, "Y": 0, "Sc": 0, "Ta": 0, "Ti": 0, "nitrogen": 0}, "nominal_atomic_percent": {"Sr": 18.22, "Si": 15.79, "Al": 6.48, "O": 59.51}, "method": "One small cell of this glass, which a learned potential quenched from the melt. r²SCAN in the DFT code relaxed the atoms without spin, in a cell whose volume the potential had set, and HSE06 was run on the result. A gap lies between a cell's highest filled and lowest empty levels at Γ, so tail and defect states count. The formation energy is from the elements' crystals and O₂ and N₂ molecules, with no correction. The quench is many orders of magnitude faster than any real melt's, and the glass has no hydrogen or pores, so a deposited film may be denser or lighter. This composition may crystallise or unmix when it is really melted.", "check_against_measurements": "None of these values has been checked against measurements.", "atoms_in_the_cell": {"Al": 4, "O": 47, "Si": 13, "Sr": 15}, "shows_crystalline_order": false, "formation_energy_ev_per_atom": -3.171, "r2scan_gap_ev": 4.181, "hse06_gap_ev": 5.217, "relaxation": {"converged": true, "steps": 5, "energy_change_ev": -0.073, "largest_force_left_ev_per_angstrom": 0.054}, "structure_from_the_learned_potential": {"cubic_cell_side_angstrom": 10.639, "positions_angstrom": {"Al": [[4.756, 4.003, 3.742], [7.532, 2.657, 3.366], [0.493, 1.334, 1.269], [6.324, 8.159, 8.119]], "O": [[2.833, 9.017, 1.535], [3.368, 5.624, 7.64], [8.011, 0.969, 3.604], [2.531, 1.798, 9.289], [5.544, 3.163, 9.387], [9.324, 5.565, 6.763], [10.484, 1.833, 8.35], [8.164, 0.628, 0.21], [7.353, 2.892, 1.58], [5.869, 2.698, 3.921], [3.619, 4.041, 5.085], [6.581, 9.691, 7.274], [9.894, 2.563, 1.05], [8.121, 3.094, 9.808], [4.679, 5.97, 10.08], [7.278, 8.265, 9.61], [6.946, 6.773, 7.193], [1.584, 2.654, 6.011], [1.406, 10.362, 8.046], [5.03, 7.876, 2.344], [1.461, 4.728, 1.242], [1.221, 5.238, 5.47], [9.442, 7.65, 0.376], [9.88, 0.019, 5.285], [4.595, 7.881, 8.193], [10.565, 6.845, 3.689], [7.066, 1.47, 7.948], [8.759, 3.63, 4.058], [2.437, 7.217, 9.565], [6.509, 7.888, 4.48], [7.311, 6.593, 2.137], [2.077, 2.052, 1.515], [8.343, 5.896, 9.246], [5.4, 5.623, 3.722], [3.711, 9.496, 4.149], [0.646, 0.339, 10.455], [7.32, 4.079, 7.56], [9.57, 8.086, 8.328], [5.198, 0.069, 9.349], [5.077, 10.471, 2.09], [2.599, 6.646, 3.72], [1.314, 7.832, 5.769], [0.01, 0.441, 2.723], [1.472, 3.56, 3.529], [3.836, 3.848, 2.197], [4.74, 0.933, 6.786], [8.928, 9.237, 3.209]], "Si": [[6.954, 2.932, 8.681], [8.762, 7.495, 9.589], [8.409, 2.174, 0.518], [7.989, 5.594, 7.633], [4.067, 9.274, 2.572], [5.766, 0.374, 7.886], [9.379, 0.066, 3.741], [2.202, 3.573, 2.051], [2.005, 3.845, 5.041], [3.793, 6.577, 8.884], [1.123, 1.061, 8.967], [1.262, 6.699, 4.59], [6.177, 6.966, 3.203]], "Sr": [[9.069, 10.501, 8.568], [3.151, 6.461, 1.323], [9.834, 4.912, 2.37], [5.778, 0.201, 4.642], [4.226, 7.028, 5.576], [3.661, 3.104, 7.614], [6.614, 5.058, 0.339], [4.478, 1.721, 0.53], [0.817, 6.539, 7.769], [0.31, 8.636, 1.907], [1.698, 10.44, 5.689], [9.734, 3.045, 6.22], [7.26, 9.259, 1.332], [8.832, 7.857, 5.307], [3.034, 9.563, 9.665]]}}, "structure_relaxed_by_dft": {"cubic_cell_side_angstrom": 10.639, "positions_angstrom": {"Al": [[4.754, 3.989, 3.722], [7.538, 2.662, 3.382], [0.484, 1.324, 1.261], [6.32, 8.157, 8.136]], "O": [[2.814, 9.005, 1.547], [3.358, 5.63, 7.639], [8.008, 0.958, 3.556], [2.564, 1.812, 9.278], [5.543, 3.153, 9.37], [9.333, 5.565, 6.774], [10.512, 1.885, 8.34], [8.175, 0.645, 0.245], [7.374, 2.949, 1.601], [5.869, 2.683, 3.922], [3.62, 4.045, 5.065], [6.617, 9.684, 7.29], [9.89, 2.564, 1.09], [8.128, 3.092, 9.829], [4.711, 6.0, 10.046], [7.261, 8.241, 9.639], [6.965, 6.763, 7.233], [1.615, 2.644, 6.022], [1.416, 10.411, 8.025], [5.032, 7.868, 2.327], [1.451, 4.734, 1.249], [1.217, 5.211, 5.485], [9.459, 7.7, 0.368], [9.876, 0.043, 5.263], [4.581, 7.901, 8.167], [10.519, 6.798, 3.72], [7.095, 1.471, 7.962], [8.742, 3.639, 4.092], [2.447, 7.214, 9.557], [6.495, 7.871, 4.473], [7.318, 6.568, 2.14], [2.065, 2.055, 1.5], [8.393, 5.91, 9.269], [5.389, 5.612, 3.689], [3.705, 9.471, 4.146], [0.65, 0.366, 10.423], [7.34, 4.09, 7.603], [9.553, 8.108, 8.318], [5.201, 0.066, 9.344], [5.056, 10.463, 2.092], [2.552, 6.655, 3.705], [1.269, 7.811, 5.764], [0.006, 0.406, 2.703], [1.47, 3.538, 3.531], [3.816, 3.839, 2.191], [4.772, 0.925, 6.778], [8.935, 9.211, 3.226]], "Si": [[6.97, 2.926, 8.702], [8.763, 7.526, 9.593], [8.407, 2.191, 0.553], [8.017, 5.598, 7.663], [4.054, 9.261, 2.568], [5.79, 0.363, 7.886], [9.37, 0.054, 3.724], [2.183, 3.573, 2.05], [2.01, 3.833, 5.035], [3.794, 6.587, 8.865], [1.146, 1.105, 8.953], [1.23, 6.669, 4.599], [6.169, 6.956, 3.191]], "Sr": [[9.11, 10.545, 8.612], [3.158, 6.438, 1.303], [9.782, 4.894, 2.378], [5.751, 0.201, 4.621], [4.189, 7.008, 5.549], [3.683, 3.095, 7.583], [6.626, 5.087, 0.315], [4.442, 1.716, 0.489], [0.815, 6.524, 7.797], [0.322, 8.596, 1.962], [1.675, 10.443, 5.659], [9.765, 3.072, 6.217], [7.258, 9.278, 1.342], [8.828, 7.841, 5.32], [3.023, 9.564, 9.647]]}}, "run_times": ["a learned potential's quench at 7 K/ps in LAMMPS, 4 melts to a run, 4 runs (400 atoms): 3,123 to 3,613 s each on 4 vCPUs (AMD EPYC).", "a learned potential's quench of 6 small cells in LAMMPS (79 atoms): 204 s on 4 vCPUs (AMD EPYC).", "r²SCAN relaxation, 6 runs (79 atoms): 37 to 92 s each on 16 vCPUs (AMD EPYC, Intel Xeon).", "r²SCAN single point, 6 runs (79 atoms): 6 to 15 s each on 16 vCPUs (AMD EPYC, Intel Xeon).", "HSE06 single point, 6 runs (79 atoms): 13 to 32 s each on 16 vCPUs (AMD EPYC)."]}